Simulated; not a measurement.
{"reaction": "MoF6 + CH3C(O)OH → Mo(CH3C(O)O)F5 + HF", "what": "Protolysis in the gas: the CH3C(O)O of CH3C(O)OH takes the place of F on Mo, and that leaves with its H.", "abbreviations": {"CH3C(O)O": "acetate"}, "about": "One reaction of two uncharged molecules in the gas. The first is a precursor for atomic layer or chemical vapour deposition, a fragment of one or the product of its earlier exchanges, and the other a co-reactant, etchant, by-product or radical that it may meet. Such reactions run where doses overlap, and are only analogues of those on a surface. The reaction was listed by rule, so the same pair may react faster in another way, and its molecules may never have been made. Each is taken as a monomer, though some, such as BH3 and many of Al's, dimerise. Formulas show which atoms are joined, and no multiple bonds.", "method": {"program": "PySCF 2.15.1, in Gaussian basis sets with density fitting. Elements beyond Kr have scalar-relativistic core potentials, and lighter ones no relativity.", "search": "The learned potential OrbMol-v2 searched each molecule's shapes, conformers and spins. It sought the path from random guesses with the bonds half made, and by drawing the free molecules together, and followed each saddle down on both sides. Isomers of one complex are taken to interconvert freely.", "structures": "The lowest few forms of each molecule and the lowest path's saddles were relaxed in ωB97X-D3(BJ), in def2-TZVP with def2-SVP on C and H. So were that path's intermediates, and the reactants' complex and the deepest one where the potential binds them by over 34 kJ/mol, in one whole spin. That functional also gave the harmonic vibrations (by finite differences), the dipoles, the Mayer bond orders and the Hirshfeld charges, whose free atoms are spherical, spin-restricted Hartree–Fock ones.", "energies": "Single points on those structures in def2-TZVPD, with no counterpoise correction. ωB97M-V is the main method, and each molecule has the spin that is lowest in it. Open shells are unrestricted, and so is a singlet saddle, pair's complex or molecule with a partly filled d shell, where ωB97X-D3(BJ) finds that lower. Those states were tested for stability only in that functional, from which the others start. The d⁰ molecules of Cr, Ru and Os were tested too, unless a doubt says otherwise, but are taken as open shells only where all four functionals prefer that by 8 kJ/mol or more, since exact exchange favours it. Other singlet molecules are restricted and untested. r²SCAN has no exact exchange, and usually puts barriers too low. Spin–orbit coupling is left out, but for the levels of free O, OH and halogen atoms, which are from separate first-order PBE0 runs in our DFT code.", "CCSD(T)": "On restricted Hartree–Fock orbitals with a frozen core, in def2-TZVPP, plus MP2's change on going to def2-QZVPP. It isn't extrapolated to a complete basis. Transition metals' outer s and p shells, and the d shells of Ga to Br and In to I, are correlated in these valence bases with no counterpoise correction, which overbinds their saddles and complexes (by up to 26 kJ/mol, or 39%, in a few tests in MP2).", "thermal_terms": "Ideal gases at 1 bar, of rigid rotors with unscaled harmonic vibrations, each in one conformer. The entropy of modes under about 100 cm⁻¹ is damped by Grimme's formula. All the methods share these terms.", "rates": "Transition-state theory from the free reactants over each saddle, with Eckart's tunnelling. That is in series with their meeting, as hard spheres 5 Å across, and with the products' parting, by detailed balance with such a meeting (or for a single product, with its falling apart at kT/h). They're forward rates, in the limit of high pressure, with any complex in a steady state. An error of 10 kJ/mol changes one eightfold at 300 °C. The shared entropies' error can be tenfold too, and isn't in the spread."}, "known_errors": ["Against measurements on small molecules, ωB97M-V missed three of our five marks. Its reaction enthalpies are off by 7 kJ/mol on average (8%) in 27 cases with no transition metal, which passed, and by 20 (24%) in 14 with one, which missed. Its 16 rates of abstraction are off threefold on average, which passed. Its 12 other rates are off twentyfold, and their changes between like cases by 106%, which missed. The worst are its only two of transition metals: Ti(NMe2)4 with NH3 is ten million times too slow, for no known reason, and Fe(CO)4 with H2, which changes spin, 20,000 times too fast. Its 20 activation energies are off by 7 kJ/mol (42%), which missed. In that order CCSD(T), which lacks that Ti case, is off by 6%, 16%, elevenfold, eightfold and 21%. Four more cases have no calculated rate. Nearly all the rates are of silanes and germanes, and none is of Mo, W, Ru, Rh or Ir, nor of an exchange between centres, a silylation, an addition to an oxo or a transfer of O.", "In 47 random cases with a rate, most of them small, a separate search from other random starts gave one over ten times higher in 1 (2%), by 300,000 times, and over ten times lower in 2.", "DFT refines only the potential's lowest saddle for a stage, unless that fails. "], "molecules": {"MoF6": {"spin": "singlet", "reacting_bonds": ["Mo–F 1.82 Å, order 0.97"], "charges_e": ["Mo +1.15"], "dipole_D": 0.0, "symmetry_number": 24}, "CH3C(O)OH": {"spin": "singlet", "reacting_bonds": ["H–O 0.97 Å, order 0.95"], "dipole_D": 1.77, "symmetry_number": 1}, "Mo(CH3C(O)O)F5": {"spin": "singlet", "reacting_bonds": ["Mo–O 1.81 Å, order 1.05; summed over that group's 2 donor atoms, 1.09"], "charges_e": ["Mo +1.11"], "dipole_D": 2.9, "symmetry_number": 1}, "HF": {"spin": "singlet", "reacting_bonds": ["H–F 0.93 Å, order 0.97"], "dipole_D": 1.9, "symmetry_number": 1}}, "reaction_enthalpy_at_298_K_kJ_mol": {"ωB97M-V": 32.7, "PW6B95-D3(BJ)": 24.4, "PBE0-D3(BJ)": 27.6, "r²SCAN-D4": 33.3, "CCSD(T)": 16.3, "range": "17.0 kJ/mol, 63% of their mean size", "signs": "agree"}, "of_which_zero_point_kJ_mol": -9.2, "reaction_entropy_at_298_K_J_mol_K": -1.8, "ωB97M-V_reaction_free_energy_at_1_bar_kJ_mol": {"100 °C": 33.8, "200 °C": 34.3, "300 °C": 34.7, "400 °C": 35.0}, "paths": [{"whole_spin": "singlet", "tries": 128, "path": "The lowest found. A lower one may exist.", "stages": [{"saddle_between": "the reactants' complex and the products' complex, by descents on the potential, whose saddle is like this one", "imaginary_mode_cm-1": "80i", "enthalpy_over_the_free_reactants_at_298_K_kJ_mol": {"ωB97M-V": 32.5, "PW6B95-D3(BJ)": 28.2, "PBE0-D3(BJ)": 30.3, "r²SCAN-D4": 27.5, "CCSD(T)": 27.6, "range": "5.0 kJ/mol, 17% of their mean size", "signs": "agree"}, "of_which_zero_point_kJ_mol": 1.7, "entropy_at_298_K_J_mol_K": -163.7, "parting": ["Mo–F 2.80 Å, order 0.21", "H–O 1.61 Å, order 0.12"], "forming": ["Mo–O 1.89 Å, order 0.87; summed over that group's 2 donor atoms, 0.90", "H–F 0.96 Å, order 0.87"], "charge_on_the_first_reactants_atoms_e": -0.1, "structure_Å": "Mo 0.00 0.00 0.00; F -1.14 -0.80 -1.19; F 0.61 -1.66 0.38; F 1.77 0.34 -0.22; F 0.23 1.23 1.34; F 1.13 -0.83 -2.42; F -1.39 -0.36 1.14; C -1.62 2.92 -2.53; H -1.19 3.79 -2.02; H -2.58 2.69 -2.03; H -1.80 3.13 -3.59; C -0.71 1.75 -2.39; O -0.39 1.49 -1.10; O -0.27 1.09 -3.30; H 0.65 -0.18 -2.93"}], "lowest_complexes_found": [{"what": "the products' complex", "enthalpy_over_the_free_reactants_at_298_K_kJ_mol": {"ωB97M-V": 1.5, "PW6B95-D3(BJ)": -1.7, "PBE0-D3(BJ)": 4.8, "r²SCAN-D4": -0.3, "range": "6.5 kJ/mol, of values near zero", "signs": "too near zero to tell"}, "entropy_at_298_K_J_mol_K": -152.5, "parting": ["Mo–F 4.05 Å, order 0.00", "H–O 3.03 Å, order 0.00"], "forming": ["Mo–O 2.12 Å, order 0.69; summed over that group's 2 donor atoms, 1.37", "H–F 0.94 Å, order 0.94"], "charge_on_the_first_reactants_atoms_e": -0.09}]}], "rates": {"°C": [100, 200, 300, 400], "log10_rate_constant_cm3_per_molecule_and_s": {"ωB97M-V": [-19.6, -18.5, -17.7, -17.2], "PW6B95-D3(BJ)": [-19.0, -18.0, -17.3, -16.8], "PBE0-D3(BJ)": [-19.3, -18.2, -17.5, -17.0], "r²SCAN-D4": [-18.9, -17.9, -17.3, -16.8], "CCSD(T)": [-18.9, -17.9, -17.3, -16.8], "range": [0.7, 0.6, 0.4, 0.4]}, "ωB97M-V_log10_chance_per_collision": [-10.1, -9.0, -8.3, -7.8], "ωB97M-V_limited_at_300_°C_by": "a saddle", "ωB97M-V_tunnelling_factor_at_the_highest_saddle": [1.0, 1.0, 1.0, 1.0]}, "run_times": ["search over shapes, conformers and spins, with the learned potential OrbMol-v2, 4 runs (2 to 13 atoms): 12 to 60 s each on 4 vCPUs (AMD EPYC).", "ωB97X-D3(BJ) relaxations and vibrations, and single points in four functionals, in PySCF (7 atoms): 222 s on 8 vCPUs (Intel Xeon).", "ωB97X-D3(BJ) relaxations and vibrations, and single points in four functionals, in PySCF, 2 runs (2 to 8 atoms): 10 to 142 s each on 4 vCPUs (AMD EPYC).", "ωB97X-D3(BJ) relaxations and vibrations, and single points in four functionals, in PySCF (13 atoms): 1,289 s on 16 vCPUs (Intel Xeon).", "search for a reaction's path, with the learned potential OrbMol-v2, 2 runs (15 atoms): 250 to 495 s each on 16 vCPUs (AMD EPYC, Intel Xeon).", "ωB97X-D3(BJ) saddle search and vibrations, and single points in four functionals, in PySCF (15 atoms): 1,228 s on 16 vCPUs (AMD EPYC).", "ωB97X-D3(BJ) relaxation of a complex, its vibrations, and single points in four functionals, in PySCF (15 atoms): 1,212 s on 16 vCPUs (Intel Xeon).", "CCSD(T) in a triple-zeta basis, and MP2 in that and a quadruple-zeta one, in PySCF, 2 runs (13 to 15 atoms): 2,781 to 13,051 s each on 32 vCPUs (AMD EPYC).", "CCSD(T) in a triple-zeta basis, and MP2 in that and a quadruple-zeta one, in PySCF (7 atoms): 585 s on 16 vCPUs (AMD EPYC).", "CCSD(T) in a triple-zeta basis, and MP2 in that and a quadruple-zeta one, in PySCF (8 atoms): 94 s on 8 vCPUs (AMD EPYC).", "CCSD(T) in a triple-zeta basis, and MP2 in that and a quadruple-zeta one, in PySCF (2 atoms): 4 s on 4 vCPUs (AMD EPYC)."]}